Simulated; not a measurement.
{"film": "amorphous Ga–Zn oxide (Ga:Zn = 1:2)", "defect": "an added N₂ molecule", "series": "N₂ molecules in amorphous Ga–Zn oxide (Ga:Zn = 1:2), from site to site", "method": "Plane-wave PAW DFT in our DFT code, at the one k-point (¼, ¼, ¼) and at the film's own fixed lattice. r²SCAN found the structures, with the middle of a smooth cutoff at 330 eV in the searches and then at 540 eV. HSE06, DD-PBE0 and HISS are single points at those structures, at 510 eV. DD-PBE0 has 1/ε∞ = 0.302 of exact exchange, by the film's calculated ε∞, and HISS is a double range-separated hybrid. An even number of electrons was relaxed without spin, and then tested for a lower magnetic state in r²SCAN, but not in the hybrids. \"HSE06, relaxed\" is no single point, but has each structure converged again in HSE06. At each charge DFT relaxed starting structures about the site. Where a first round of those gave a form of the wanted sort, with an even number of electrons, a learned potential proposed more. The lowest form of that sort was taken, which needn't be the lowest in the cell. Where hops were searched, it then settled, step by step, into any lower minimum that it reaches with its charge kept, either over less than 0.2 eV or, if that minimum is no hop away, by a way no higher than its lowest hop. The film wasn't annealed about it. Only whole, neutral N₂ was searched. The first starts lay within about 3.5 Å of the chosen O, and were followed wherever they relaxed to. No dispersion correction was added, which would lower a molecule's energy in the film. Its turning and rattling are treated as harmonic vibrations, which is crude in a wide void. A hop moves the defect by over 1.5 Å, or changes which anions are bonded to each other. It keeps its charge all the way, and in r²SCAN has a barrier back of at least 0.15 eV. Ways on which the charge leaves for a band weren't aimed at, and don't count. A hop may only cross the void that it's in, and leaving that can take several times as much, so the lowest doesn't show how mobile it is. It starts beside its cell's widest void, so the barriers to leaving that are probably higher than those between narrower places. A hop's barrier is r²SCAN's highest saddle over the start, with no zero-point energy or correction for images. Where it has several, those within 0.1 eV of that one were tested too, and some lower ones, as where its prefactor is large. Its rate adds the waiting time over any of them that lengthens the wait by a quarter or more in some method. An untested one may still be the slowest. A rate is along that one way, and counts no time in any minimum but the start. A hop's end may fall further. A single hop may be undone, so these aren't the activation energies of diffusion. Climbing-image nudged elastic bands (NEBs) ran towards the likeliest neighbouring minima. A saddle was sought at each hump, and any that converged was relaxed down both sides, until saddles, or NEBs with no hump, joined the two ends, or a few rounds had run. The lowest hops found are given, with each sort of end in turn. Rates are from harmonic transition-state theory with quantum modes and no thermal expansion, times Skodje and Truhlar's tunnelling factor for a parabolic barrier. A prefactor is one saddle's rate divided by exp(−barrier/kT), so it includes the zero-point energy, which the barrier leaves out. Every method's rate has r²SCAN's prefactor, in which any other mode within 15 cm⁻¹ of zero counts as 15. The modes are the whole cell's, at the lower cutoff. Structures and charges are r²SCAN's. A way that was still unjoined after a few rounds of NEBs was dropped, unless those put it under every joined hop, in which case more were run. In, Ga and Zn count as bonded to O, F or N within 2.65, 2.35 and 2.5 Å, and to Cl within 0.35 more. Two anions are bonded within 2.1 Å, or 2.3 with Cl. A metal's count of O leaves out an added O₂. Its bond to O is broken or made if it passes that length by 0.15 Å on both sides.", "film's_making": "The film is modelled by 7 cubic, periodic and stoichiometric cells of 156 atoms, with no surface and no hydrogen of their own. A learned potential cooled each from a melt, at 30 K/ps from 1,900 to 700 K, at no pressure. Most compositions were cooled more slowly, but those like this one then tend to crystallise. 1 more of this film's cells was dropped for beginning to crystallise. r²SCAN relaxed the cells to zero pressure, though a cube keeps a shear stress of about 1 GPa, and aged them: it put a vacancy (neutral, and +2) or a proton at each O, or a hydride beside each metal atom, relaxed, undid that and relaxed again, and kept any form that was over 0.04 eV lower with no O–O or metal–metal bond. A wider search can still find lower ones. A sputtered or ALD film isn't made so, and its structure may differ.", "known_errors": "At 14 sites of seven such defects in two compositions, r²SCAN's search was repeated with about twice the starts and paths. Two, of F and Cl in an O's place, found lower starts and hadn't ended. Of the others' 14 lowest barriers, eight stayed within 0.05 eV, and six fell, by 3 to 23%, so a lower hop is often missed. Converged again in cells four times as large, in r²SCAN at the lower cutoff, 13 barriers moved by 0.06 eV (root mean square; 4% of their mean), and one of them by about 20%. Another, which moves 26 atoms, didn't converge there. At the same structures, 94 r²SCAN barriers, none of them O₂'s, differed in VASP by 0.05 eV (root mean square; 4% of their mean), and the oxide ion's by 9%. Against the RPA at the same structures, 131 barriers of F, Cl, N₂ and the oxide ion differed by 8% in r²SCAN, 4% in HSE06, 5% in DD-PBE0 and 14% in HISS (root mean squares, over their mean of 1.3 eV). These defects' prefactors weren't tested, and nor was the harmonic approximation.", "lab_check": "We know of no measured barrier or rate that is surely this defect's, so these values are unchecked.", "cell": {"atoms": "Ga24 Zn48 O84", "side_Å": 12.61, "film's_density_g/cm³": 5.14}, "site": "cell 3, site 99, an O that was chosen beside its cell's widest void", "charges": [{"charge": "0", "start": {"it_is": "an N₂ molecule", "bonds": ["N–N at 1.094 Å"], "its_anions": [{"atom": "N", "its_metals_(and_how_many_O_each_has)": "none", "Bader_charge_e": 0.02}, {"atom": "N", "its_metals_(and_how_many_O_each_has)": "none", "Bader_charge_e": -0.07}]}, "search": "12 relaxations at neighbouring places, 8 NEBs and 5 saddles, some of which may be the same", "hops": [{"hop": "N₂ moves to another place", "its_move_Å": 4.61, "saddles_on_the_way": 1, "film's_change": {"furthest_move": "N by 4.94 Å", "move_over_0.5_Å": "2 N, 2 Zn and 3 O", "bonds_broken": "2 Zn–O", "bonds_made": "3 Zn–O"}, "saddle": {"its_unstable_mode_moves_most": "N", "bonds": ["N–N at 1.099 Å"], "its_anions": [{"atom": "N", "its_metals_(and_how_many_O_each_has)": "Zn at 2.31 Å (4 O)", "Bader_charge_e": -0.08}, {"atom": "N", "its_metals_(and_how_many_O_each_has)": "none", "Bader_charge_e": -0.02}], "atoms_within_3.5_Å_of_the_moving_N_xyz": "N 0.00 0.00 0.00; N -0.08 -0.71 -0.83; Zn 2.10 0.67 -0.71; Zn 1.13 -1.51 1.72; O 2.37 -0.18 1.07; O -2.18 -1.56 0.18; O 0.95 1.22 -2.24; O -2.03 1.29 -1.59; O -2.16 1.30 1.61; Ga -2.67 -0.51 -1.24; O 0.53 -2.91 0.60; Zn 1.93 1.57 1.83; O 2.08 2.52 0.08; O -0.22 -1.06 3.12; Zn -1.12 0.76 3.08; Ga -0.74 1.63 -2.89; Ga -1.32 -3.16 0.15; Zn -2.48 2.46 0.14", "imaginary_wavenumber_cm⁻¹": 98}, "end": {"it_is": "an N₂ molecule", "bonds": ["N–N at 1.096 Å"], "its_anions": [{"atom": "N", "its_metals_(and_how_many_O_each_has)": "none", "Bader_charge_e": -0.06}, {"atom": "N", "its_metals_(and_how_many_O_each_has)": "none", "Bader_charge_e": -0.04}]}, "end_over_the_start_eV": {"r²SCAN": 1.07, "HSE06": 1.14, "DD-PBE0": 1.11, "HISS": 1.09, "HSE06, relaxed": 1.14}, "barrier_eV": {"r²SCAN": 2.64, "HSE06": 2.77, "DD-PBE0": 2.8, "HISS": 2.91}, "barrier's_range_across_methods": {"eV": 0.27, "percent_of_their_mean": 10}, "zero-point_change_eV": 0.0, "rates": {"100 °C": {"prefactor_THz": 0.58, "log10_of_the_rate_per_second": {"r²SCAN": -23.9, "HSE06": -25.6, "DD-PBE0": -26.0, "HISS": -27.6}, "range_in_decades": 3.7}, "250 °C": {"prefactor_THz": 0.54, "log10_of_the_rate_per_second": {"r²SCAN": -13.7, "HSE06": -14.9, "DD-PBE0": -15.2, "HISS": -16.3}, "range_in_decades": 2.6}, "400 °C": {"prefactor_THz": 0.53, "log10_of_the_rate_per_second": {"r²SCAN": -8.0, "HSE06": -9.0, "DD-PBE0": -9.2, "HISS": -10.1}, "range_in_decades": 2.1}}, "notes": ["At the saddle, relaxing in HSE06 led to another structure, with a move of 0.8 Å, so that has no value."]}], "barriers_of_the_other_hops_that_were_found,_in_r²SCAN_at_the_lower_cutoff_eV": [2.74, 3.03]}], "note_on_the_runs": "A run of rough relaxations has up to four, with the time of all and the steps of the longest.", "run_times": ["rough r²SCAN relaxations of a search, in our DFT code, 3 runs (158 atoms): 483 to 847 s each on 4 vCPUs (AMD EPYC 9755).", "rough r²SCAN bands, with their saddles and descents, in our DFT code, 8 runs (158 atoms): 195 to 3,725 s each on 4 vCPUs (AMD EPYC, AMD EPYC 9755).", "r²SCAN saddle search and single point, in our DFT code (158 atoms): 337 s on 8 vCPUs (AMD EPYC).", "single points in HSE06, DD-PBE0, HISS, with the search for lower states, in our DFT code, 2 runs (158 atoms): 36 to 38 s each on one H100.", "HSE06 saddle search and single point, in our DFT code (158 atoms): 65 s on one H100.", "r²SCAN relaxation and single point, in our DFT code (158 atoms): 249 s on 8 vCPUs (AMD EPYC 9755).", "HSE06 relaxation and single point, in our DFT code (158 atoms): 22 s on one H100.", "the whole cell's rough r²SCAN force constants, by finite differences, in our DFT code, 2 runs (158 atoms): 9,750 to 11,056 s each on 4 vCPUs (AMD EPYC)."]}